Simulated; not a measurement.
{"step": "Al(N(CH3)2)I* → Al(N(CH3)2)* + I*", "face": "θ-CuAl₂(101)", "method": "r²SCAN+rVV10 single points in two plane-wave PAW programs, our DFT code and VASP 6.6.1 (at 600 eV, mostly on its GW or hard potentials, with real-space projectors and from a rough start in RPBE), on a saddle and the minima on its two sides, as rev-vdW-DF2 made them from a learned potential's path. They share the slab of 72 atoms, the k-mesh and the smearing. Both values are without spin, so that they can be compared. rev-vdW-DF2 found no moment at the saddle, though r²SCAN may have a lower, magnetic state. The minima needn't be the lowest states of the reactants and products, and a star marks what is adsorbed. This tests the programs, and says nothing of the functional's own error.", "bonded": {"before": "Al to 2 Al and 1 Cu; N to 1 Al", "top": "Al to 4 Al and 1 Cu; N to 1 Al; I to 1 Al", "after": "Al to 4 Al and 1 Cu; N to 1 Al; I to 1 Al"}, "top_above_the_minimum_before_it_eV": {"our DFT code": 0.41, "VASP": 0.41, "difference": "0.000 eV, 0.0% of their mean size"}, "top_above_the_minimum_after_it_eV": {"our DFT code": 0.247, "VASP": 0.249, "difference": "0.002 eV, 0.8% of their mean size"}, "run_times": ["r²SCAN+rVV10 single point on a slab in our DFT code, with a search for lower electronic states, 3 runs (83 atoms): 328 to 469 s each on 16 vCPUs (AMD EPYC, Intel Xeon)."]}